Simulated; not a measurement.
{"subject": "Segregation of Cl to the Σ3 (110) twist boundary of Mo (bcc)", "series": ["Guests at the Σ3 (110) twist boundary of Mo (bcc), in which the guest changes", "Cl at the grain boundaries of Mo (bcc), in which the boundary changes", "Cl at the Σ3 (110) twist boundary of bcc metals, in which the host changes"], "method": "Plane-wave PAW r²SCAN, at a cutoff of 450 eV, with no spin–orbit coupling, zero-point energy or entropy. The periodic cell has 156 sites and one guest for every 0.84 nm² of the boundary, 9.5 Å from its images. Its size is fixed, and its second boundary, whose atoms are held, is 15.6 Å away. The learned potential PET-MAD proposed forms at the boundary from 72 starts. r²SCAN relaxed 10 of those forms, mostly the likeliest to be lowest. The perfect crystal, in a cell of 128 sites, was searched likewise. The starts had the guest both on sites and in holes, and an atom that it replaces goes to the perfect crystal. The boundary has more symmetry than the whole cell, so some of the forms that were relaxed may be near copies. Only the lowest of any that match is listed. A guest beside a vacancy wasn't tried, and a large one may lie lower there. Relaxations ran to 0.015 eV/Å, looser than the program's default, on 4 k-points with a Gaussian smearing of 0.25 eV. Each energy is a single point on 23 k-points, at a smearing of 0.15 eV, with a search for lower electronic states, extrapolated to no smearing. In those the program solves a few k-points and interpolates to the rest, which isn't its default, and the search's trials take a coarser mesh. The other cells' meshes are about as dense. The other methods are such single points on r²SCAN's lowest structures, scaled to their own volume of Mo: PBEsol (390 eV, lengths × 0.9932) and RPBE (390 eV, lengths × 1.008). Neighbours are an element's atoms up to 1.25 times as far as its nearest. A segregation energy is a form's energy less that of the guest's lowest form in the perfect crystal, so a negative one means that the boundary binds it. Whether the guest would dissolve or precipitate isn't tested.", "known_errors": "In our tests on 14 cases in metals, twice the area moved the lowest segregation energy by 0.04 eV on average (6% of the mean size, and at most 0.20 eV), and the change in the work of separation by 0.05 eV on average (5% of the mean size, and at most 0.39 eV). Harder searches on other potentials found a form over 0.05 eV lower, in the bulk or at the boundary, in none of 40 random cases, and on the faces in 1 of 40.", "lab_check": "This sort missed its lab check, of segregation energies in metals. Differences between guests' enthalpies in one metal were off by 0.43 eV, or 139% of their measured size. The median of three of our higher-energy boundaries stood for a polycrystal. Ours is the lowest site's energy at 0 K, while a measurement is made hot, and averages over many sites.", "clean_boundary": {"method": "r²SCAN", "crystal": "bcc", "sigma": 3, "disorientation_deg": 60.0, "energy_J_m2": 0.673, "excess_volume_A": 0.07, "work_of_separation_J_m2": 5.39, "roomiest_hole_radius_A": 1.93, "roomiest_hole_radius_in_the_bulk_A": 1.76, "repeat_in_coincidence_cells": 1, "found_by": "A search of 2,604 trials on interatomic potentials, ranked by the learned PET-MAD, varied the grains' slide, the boundary's number of atoms and its repeat, at the crystal's composition. r²SCAN relaxed the lowest candidates, and this is the lowest of those that ended soundly, or the simplest that ties with it."}, "in_the_perfect_crystal": [{"form": "in place of Mo", "r²SCAN": {"site_without_the_guest": {"neighbours": "14 Mo at a mean 2.91 Å", "Voronoi_volume_A3": 15.6}, "guest_off_that_site_A": 0.47, "guest_to_neighbours_A": {"Mo": [2.49, 2.49, 2.49, 2.49, 2.77, 3.04, 3.05, 3.05, 3.05]}, "guest_Voronoi_volume_A3": 15.7, "largest_move_of_the_host_A": 0.09, "guest_Bader_charge_e": -0.8}}], "at_the_boundary": [{"form": "in place of Mo, 1.2 Å from the plane", "r²SCAN": {"site_without_the_guest": {"neighbours": "13 Mo at a mean 2.89 Å", "Voronoi_volume_A3": 15.8}, "guest_off_that_site_A": 0.48, "guest_to_neighbours_A": {"Mo": [2.44, 2.45, 2.5, 2.6, 2.78, 3.0, 3.01]}, "guest_Voronoi_volume_A3": 15.9, "largest_move_of_the_host_A": 0.16, "guest_Bader_charge_e": -0.8, "segregation_energy_eV": -0.61}}, {"form": "in place of Mo, 1.2 Å from the plane", "r²SCAN": {"site_without_the_guest": {"neighbours": "13 Mo at a mean 2.89 Å", "Voronoi_volume_A3": 15.8}, "guest_off_that_site_A": 0.47, "guest_to_neighbours_A": {"Mo": [2.44, 2.45, 2.49, 2.55, 2.86, 3.0, 3.03]}, "guest_Voronoi_volume_A3": 16.0, "largest_move_of_the_host_A": 0.14, "guest_Bader_charge_e": -0.8, "segregation_energy_eV": -0.57}}, {"form": "in place of Mo, 1.2 Å from the plane", "r²SCAN": {"site_without_the_guest": {"neighbours": "13 Mo at a mean 2.89 Å", "Voronoi_volume_A3": 15.8}, "guest_off_that_site_A": 0.51, "guest_to_neighbours_A": {"Mo": [2.4, 2.5, 2.51, 2.54, 2.82, 2.93, 2.98, 2.99]}, "guest_Voronoi_volume_A3": 15.8, "largest_move_of_the_host_A": 0.17, "guest_Bader_charge_e": -0.81, "segregation_energy_eV": -0.54}}, {"form": "in place of Mo, 1.2 Å from the plane", "r²SCAN": {"site_without_the_guest": {"neighbours": "13 Mo at a mean 2.89 Å", "Voronoi_volume_A3": 15.8}, "guest_off_that_site_A": 0.51, "guest_to_neighbours_A": {"Mo": [2.43, 2.45, 2.48, 2.55, 2.92, 3.01]}, "guest_Voronoi_volume_A3": 16.0, "largest_move_of_the_host_A": 0.16, "guest_Bader_charge_e": -0.8, "segregation_energy_eV": -0.52}}, {"form": "in place of Mo, 0.7 Å from the plane (the roomiest site)", "r²SCAN": {"site_without_the_guest": {"neighbours": "14 Mo at a mean 2.93 Å", "Voronoi_volume_A3": 16.1}, "guest_off_that_site_A": 0.85, "guest_to_neighbours_A": {"Mo": [2.47, 2.49, 2.51, 2.51, 2.57, 2.68, 2.84]}, "guest_Voronoi_volume_A3": 16.0, "largest_move_of_the_host_A": 0.11, "guest_Bader_charge_e": -0.83, "segregation_energy_eV": -0.22}}, {"form": "in place of Mo, 3.4 Å from the plane", "r²SCAN": {"site_without_the_guest": {"neighbours": "14 Mo at a mean 2.91 Å", "Voronoi_volume_A3": 15.6}, "guest_off_that_site_A": 0.49, "guest_to_neighbours_A": {"Mo": [2.42, 2.44, 2.49, 2.52, 2.82, 3.0]}, "guest_Voronoi_volume_A3": 15.7, "largest_move_of_the_host_A": 0.12, "guest_Bader_charge_e": -0.81, "segregation_energy_eV": -0.15}}, {"form": "in place of Mo, 3.4 Å from the plane (the tightest site)", "r²SCAN": {"site_without_the_guest": {"neighbours": "14 Mo at a mean 2.90 Å", "Voronoi_volume_A3": 15.5}, "guest_off_that_site_A": 0.51, "guest_to_neighbours_A": {"Mo": [2.44, 2.44, 2.48, 2.52, 2.71]}, "guest_Voronoi_volume_A3": 15.5, "largest_move_of_the_host_A": 0.1, "guest_Bader_charge_e": -0.8, "segregation_energy_eV": 0.01}}], "lowest_form": {"segregation_energy_eV": {"r²SCAN": -0.61, "PBEsol": -0.51, "RPBE": -0.53}, "agreement": "The methods agree on the sign. In r²SCAN, PBEsol and RPBE the boundary binds the guest. They span 0.10 eV, or 16% of the largest."}, "cohesion": {"method": "The cell is parted at the weakest cut that was found for the clean boundary (others may be as weak) by 13 Å of vacuum, with a dipole correction, and relaxed. The change in the work of separation is the guest's energy on the faces less that in its lowest form at the boundary (Rice and Wang's measure), so a positive one strengthens it and a negative one embrittles it. This is ideal brittle parting, with no plasticity, and it matters only as far as the guest gathers there. r²SCAN relaxed 2 of the potential's forms on the faces.", "lab_check": "This sort passed its lab check, of the sign of a guest's effect on cohesion in metals. Most of those measurements are loose, and the size of the change is unchecked.", "with_the_guest_in_its_lowest_form_on_or_just_under_either_face": {"form": "added, 2.0 Å beyond the outermost plane of a face", "r²SCAN": {"guest_to_neighbours_A": {"Mo": [2.49, 2.58, 2.58]}, "largest_move_of_the_host_A": 0.1, "guest_Bader_charge_e": -0.65, "change_in_work_function_eV": -0.05, "segregation_energy_eV": -6.29}, "change_in_work_of_separation_eV_per_guest": {"r²SCAN": -5.67, "PBEsol": -5.2, "RPBE": -5.39}, "at_this_coverage": {"r²SCAN": {"J_m2": -1.08, "percent_of_the_clean_work": -20.0}}, "agreement": "The methods agree on the sign. In r²SCAN, PBEsol and RPBE it lowers the work of separation of the boundary. They span 0.47 eV, or 8% of the largest."}, "with_the_guest_left_where_that_cut_finds_it": {"form": "1.5 Å beyond the outermost plane of a face, with one Mo site left empty 2.0 Å away", "r²SCAN": {"site_without_the_guest": {"neighbours": "10 Mo at a mean 2.86 Å"}, "guest_off_that_site_A": 2.01, "guest_to_neighbours_A": {"Mo": [2.45, 2.7, 2.72]}, "largest_move_of_the_host_A": 0.1, "guest_Bader_charge_e": -0.66, "change_in_work_function_eV": -0.12, "segregation_energy_eV": -5.1}, "change_in_work_of_separation_eV_per_guest": {"r²SCAN": -4.49, "PBEsol": -3.92, "RPBE": -4.3}, "at_this_coverage": {"r²SCAN": {"J_m2": -0.85, "percent_of_the_clean_work": -15.8}}, "agreement": "The methods agree on the sign. In r²SCAN, PBEsol and RPBE it lowers the work of this parting, which isn't the easiest. They span 0.57 eV, or 13% of the largest."}}, "structure": {"about": "The lowest form at the boundary, relaxed in r²SCAN, in Å, from the guest outwards. The boundary is normal to z.", "cell": [[7.718, 5.457, 0.0], [-7.718, 5.457, 0.0], [-1.294, -1.03, 29.101]], "atoms": "Cl 0.00 0.00 0.00; Mo -1.33 0.55 1.97; Mo 1.27 -0.52 2.03; Mo -0.07 2.47 -0.39; Mo 2.51 0.62 -0.29; Mo -2.54 -1.07 -0.34; Mo -1.33 0.69 -2.60; Mo -0.04 -2.99 -0.36; Mo 1.26 -1.15 -2.57; Mo -2.65 1.67 -0.37; Mo 1.25 1.58 -2.59; Mo -1.34 -2.27 2.01; Mo 1.27 2.30 2.04; Mo 2.57 -2.14 -0.31; Mo -1.30 -2.06 -2.56; Mo 1.25 -3.20 2.00; Mo -1.31 3.26 1.95; Mo 2.53 3.36 -0.30; Mo -0.03 -1.33 4.21; Mo -0.03 1.40 4.20; Mo -1.32 3.41 -2.56; Mo 3.80 1.37 1.98; Mo 3.82 -1.35 2.01; Mo -3.88 -1.34 1.98; Mo 3.82 -0.24 -2.54; Mo -3.90 1.38 2.01; Mo -3.89 -0.25 -2.54; Mo -0.03 -0.26 -4.78; Mo 1.25 -3.88 -2.54; Mo 2.54 0.49 4.22; Mo -2.60 -0.42 4.21; Mo 1.25 4.31 -2.54; Mo -5.18 0.61 -0.29; Mo 3.83 2.49 -2.54; Mo 5.13 -1.07 -0.34; Mo -0.04 5.24 -0.33; Mo -3.90 2.49 -2.56; Mo -0.03 2.48 -4.79; Mo 5.13 1.65 -0.34; Mo 2.54 -2.25 4.22; Mo 2.55 0.66 -4.78; Mo -2.60 2.30 4.21; Mo -2.61 -1.17 -4.78; Mo -0.03 -2.99 -4.78; Mo -2.60 1.57 -4.76; Mo 2.54 -2.07 -4.76; Mo -0.03 -4.06 4.23; Mo -2.61 -3.15 4.20; Mo 2.55 3.21 4.22; Mo -0.04 4.13 4.22; Mo 2.54 3.39 -4.77; Mo 1.26 -0.41 6.43; Mo -1.32 0.50 6.43; Mo 5.11 -0.42 4.21; Mo -5.17 0.48 4.22; Mo 6.40 0.50 1.98; Mo -6.46 -0.45 2.03; Mo 6.40 0.67 -2.56; Mo -1.32 -2.23 6.43; Mo 1.26 2.32 6.43; Mo -5.17 0.65 -4.76; Mo -0.03 5.20 -4.78; Mo 5.11 -1.16 -4.77; Mo -1.31 0.64 -7.00; Mo 5.12 1.57 -4.76; Mo 1.26 -1.17 -7.00; Mo 1.26 -3.14 6.43; Mo 1.26 1.55 -7.01; Mo -1.32 3.23 6.43; Mo -1.31 -2.09 -7.01; Mo 3.83 -1.32 6.43; Mo 3.83 1.41 6.44; Mo -3.88 -1.32 6.43; Mo -3.88 1.41 6.44; Mo -1.32 3.37 -7.00; Mo 3.83 -0.27 -7.00; Mo -3.88 -0.26 -7.00; Mo 1.27 -3.90 -7.00; Mo -1.32 -4.95 6.43; Mo 1.26 4.28 -7.00; Mo 3.83 2.46 -7.01; Mo -3.89 2.46 -7.01; Mo -0.03 -1.31 8.66; Mo -0.03 1.42 8.66; Mo 2.55 0.52 8.66; Mo -2.60 -0.40 8.67; Mo -6.46 -0.42 6.44; Mo -0.02 -0.28 -9.23; Mo 2.55 -2.21 8.66; Mo -2.60 2.33 8.67; Mo 6.41 0.64 -7.00; Mo -0.02 2.45 -9.23; Mo -0.03 -4.04 8.66; Mo -2.60 -3.13 8.67; Mo 2.55 0.63 -9.24; Mo -0.03 4.15 8.66; Mo -2.59 -1.18 -9.23; Mo -0.02 -3.01 -9.23; Mo -2.60 1.54 -9.23; Mo 2.55 -2.10 -9.23; Mo 5.12 -0.40 8.67; Mo -5.17 0.52 8.66; Mo 2.55 3.36 -9.24; Mo -5.17 -2.21 8.67; Mo -0.02 5.18 -9.23; Mo -5.17 0.63 -9.24; Mo 5.12 -1.18 -9.23; Mo 5.12 1.54 -9.23; Mo 1.26 -0.38 10.88; Mo -1.31 0.53 10.89; Mo -1.31 -2.20 10.89; Mo 1.26 2.35 10.88; Mo 1.26 -3.11 10.88; Mo -1.31 3.26 10.89; Mo -1.31 0.62 -11.45; Mo 1.27 -1.20 -11.46; Mo 3.84 -1.30 10.89; Mo 1.27 1.53 -11.46; Mo -3.88 -1.30 10.89; Mo 3.84 1.43 10.89; Mo -3.88 1.43 10.88; Mo -1.30 -2.11 -11.44; Mo -1.31 3.34 -11.44; Mo -1.31 -4.93 10.89; Mo 3.84 -0.29 -11.46; Mo -3.88 -0.29 -11.46; Mo 1.27 -3.93 -11.46; Mo 1.27 4.26 -11.46; Mo 3.84 2.44 -11.46; Mo -3.88 2.44 -11.46; Mo -6.46 -0.38 10.87; Mo 6.41 0.62 -11.45; Mo -0.01 -1.28 13.08; Mo -0.01 1.44 13.08; Mo 2.54 0.56 13.08; Mo -2.59 -0.38 13.15; Mo 2.54 -2.17 13.08; Mo -2.59 2.35 13.15; Mo -0.03 -0.32 -13.65; Mo -0.01 -4.01 13.08; Mo -0.01 4.17 13.08; Mo -2.59 -3.11 13.15; Mo -0.03 2.40 -13.65; Mo -2.58 -1.20 -13.66; Mo 2.56 0.62 -13.72; Mo -2.58 1.52 -13.66; Mo -0.03 -3.05 -13.65; Mo -5.17 0.56 13.08; Mo 5.12 -0.38 13.15; Mo 2.56 -2.11 -13.72; Mo -5.17 -2.17 13.08; Mo 2.56 3.35 -13.72; Mo -0.03 5.13 -13.65; Mo 5.14 -1.20 -13.66; Mo 5.14 1.53 -13.66; Mo -5.16 0.62 -13.72"}, "run_times": ["relaxations with the learned potential PET-MAD, which propose the guest's sites, 3 runs (128 to 156 atoms): 167 to 303 s each on 16 vCPUs (AMD EPYC).", "r²SCAN relaxation, 17 runs (128 to 157 atoms): 177 to 1,156 s each on 8 vCPUs (AMD EPYC, Intel Xeon).", "r²SCAN single point, with a search for lower electronic states, in the DFT code, 2 runs (128 to 156 atoms): 340 to 2,015 s each on 16 vCPUs (AMD EPYC).", "r²SCAN single point, with a search for lower electronic states, in the DFT code (128 atoms): 35 s on one H100.", "PBEsol stresses of the perfect crystal, for its lattice, in the DFT code (1 atoms): 5 s on 16 vCPUs (AMD EPYC).", "PBEsol single point, with a search for lower electronic states, in the DFT code, 7 runs (128 to 157 atoms): 23 to 41 s each on one H200.", "RPBE stresses of the perfect crystal, for its lattice, in the DFT code (1 atoms): 4 s on 16 vCPUs (AMD EPYC).", "RPBE single point, with a search for lower electronic states, in the DFT code (128 atoms): 24 s on one H100.", "RPBE single point, with a search for lower electronic states, in the DFT code, 6 runs (128 to 157 atoms): 22 to 44 s each on one H200.", "r²SCAN single point, with a search for lower electronic states, in the DFT code, 10 runs (156 to 157 atoms): 54 to 88 s each on one H200.", "r²SCAN relaxation, 4 runs (156 to 157 atoms): 14 to 18 s each on one H200."]}